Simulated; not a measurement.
{"material": "I4₁/amd TiO₂(112) on I-42m Ag₂ZnSnS₄(001)", "family": "junctions of semiconductors and insulators", "design": {"substrate": "Ag2ZnSnS4", "film": "TiO2 I4_1/amd", "fit": 1}, "method": "One abrupt interface between two stoichiometric slabs in vacuum, at 0 K, with the film strained to the substrate. Indices are on the axes of each space group's standard setting. Each crystal was relaxed beforehand in r²SCAN+rVV10 in VASP. The learned potential PET-MAD ranked its faces and endings, and with D3 chose the arrangement, and but for magnetic metals and some other magnets set the film's thinning and inner displacements and each slab's far face, which DFT holds as they are. r²SCAN+rVV10 in our DFT code (PAW, 480 eV, dipole correction) relaxed up to 6 Å on each side of the interface, and the same atoms of each slab alone, for up to three pairs of endings. The values are those of the pair with the highest work of separation less the cost of its two cuts, which is the potential's less what the bare slabs gain in DFT. Band edges are those of the unstrained bulk crystals in HSE06, plus any spin–orbit shift from r²SCAN in VASP, lined up by the atoms' potentials in each slab's middle, and followed to the interface along any field there.", "check_against_measurements": {"summary": "The valence offsets were compared with published measurements on 103 pairs, whatever face was measured, and the conduction offsets on 40, many of them derived from measured gaps. They were 0.91 and 0.93 eV off (root mean square). Half of the valence offsets were within 0.38 eV, but 19 missed by over 1 eV, and the worst by 3.9 eV. Sorted afterwards, those with a face that is said to be made neutral by a partly filled plane, or with a warning of a field, did no better than predicting no change, and those with a gap of over 6 eV were about 1.2 eV off. The work and the dipole are unchecked. About a fifth of the library was added after this comparison: most of its magnets, ordered alloys and semimetals, every crystal of over 24 atoms, and those with Pr, Nd or a noble gas.", "properties": {"valence offset": {"bar": "missed, with a mean error in a change of 0.92 eV, against a bar of 0.35 and 1.76 for predicting no change", "least_change_taken_as_resolved": "0.95 eV"}, "conduction offset": {"bar": "missed, with a mean error in a change of 0.70 eV, against a bar of 0.35 and 1.42 for predicting no change", "least_change_taken_as_resolved": "0.95 eV"}}}, "warnings": ["Nothing tests whether the two crystals would react, or whether this interface could be grown. Other faces, endings or oxygen contents can give very different values."], "caution": "Some of these results are doubtful; see the notes after them.", "substrate": {"formula": "Ag2ZnSnS4", "space_group": "I-42m", "lattice_lengths_A": [5.451, 5.451, 12.152], "face": "(001)", "cells_in_the_ending": 1, "outer_planes_before_relaxing": "Ag, S₂ at 1.6 Å", "hse06_gap_eV": 1.32, "r2scan_rvv10_gap_without_spin_orbit_coupling_eV": 0.64, "spin_orbit_coupling_included": true, "bare_ionisation_energy_eV": 5.62, "bare_electron_affinity_eV": 4.3}, "film": {"formula": "TiO2", "space_group": "I4_1/amd", "lattice_lengths_A": [3.785, 3.785, 9.516], "face": "(112)", "cells_in_the_ending": 1, "outer_planes_before_relaxing": "O₂, Ti₂ at 1.0 Å, O₂ at 1.9 Å, O₂ at 2.3 Å", "note": "The lattice lengths are the unstrained crystal's, and the bare levels the strained film's.", "hse06_gap_eV": 3.59, "r2scan_rvv10_gap_without_spin_orbit_coupling_eV": 2.48, "spin_orbit_coupling_included": false, "bare_ionisation_energy_eV": 8.79, "bare_electron_affinity_eV": 5.19}, "fit": "1 cell of TiO₂(112) on 1 of Ag₂ZnSnS₄(001), with [11-1] along [100], in 29.7 Å² and 80 atoms; the film is strained by +1.8% and −0.2% in the plane and −1.0% along its normal", "values": {"valence_offset_eV": -2.84, "conduction_offset_eV": -0.57, "work_of_separation_J_per_m2": 0.42, "shortest_distance_across_A": 2.35, "interface_dipole_eV": 0.32, "alignment": "staggered (type II), with the lower conduction edge in TiO₂ and the higher valence edge in Ag₂ZnSnS₄"}, "standard_errors": {"valence_offset_eV": 0.2, "conduction_offset_eV": 0.2, "interface_dipole_eV": 0.2}, "definitions": {"valence_offset_eV": "The film's valence edge less the substrate's.", "conduction_offset_eV": "The film's conduction edge less the substrate's.", "work_of_separation_J_per_m2": "The energy to part the interface into two relaxed slabs, with the film still strained.", "shortest_distance_across_A": "The shortest distance between an atom of the substrate and one of the film.", "interface_dipole_eV": "How far joining raises the film's levels against the substrate's, from where a common vacuum level puts them.", "standard_errors": "Rough allowances for tied endings, a field in a slab, charge in r²SCAN's bands or a semimetal's gap on the k-mesh. They aren't statistical, and leave out the method's own error."}, "search": ["the learned potential PET-MAD, with D3's dispersion, relaxed 32 placings, and has a work of separation of 0.48 J/m² for this one", "Ag₂ZnSnS₄ ends, before relaxing and in one cell of its face, in Ag, S₂ at 1.6 Å", "TiO₂ ends, before relaxing and in one cell of its face, in O₂, Ti₂ at 1.0 Å, O₂ at 1.9 Å, O₂ at 2.3 Å"], "other_endings": [], "bonding": "shortest distance across 2.35 Å (O–Ag, the film's atom first); contacts within 1.17 times their covalent radii and 0.7 Å of both atoms' shortest: O–Ag 3.4 per nm² at 2.35 Å", "structure": {"cell_A": [[5.451, 0.0, 0.0], [0.0, 5.451, 0.0], [0.0, 0.0, 56.0]], "symbols": "Ag S S Zn Sn S S Ag Ag S S Zn Sn S S Ag Ag S S Zn Sn S S Ag Ag S S Zn Sn S S Ag O O Ti Ti O O O O Ti Ti O O O O Ti Ti O O O O Ti Ti O O O O Ti Ti O O O O Ti Ti O O O O Ti Ti O O O O Ti Ti O O", "substrate_atoms": 32, "positions_from_the_learned_potential_A": [[2.72, 0.0, 7.21], [1.13, 1.62, 7.62], [4.31, 3.84, 7.62], [2.72, 2.73, 9.01], [5.45, 0.0, 9.07], [4.03, 1.4, 10.46], [1.42, 4.07, 10.46], [0.0, 2.73, 12.1], [2.73, 0.0, 12.1], [4.12, 4.12, 13.74], [1.33, 1.33, 13.74], [0.0, 0.0, 15.14], [2.73, 2.73, 15.14], [1.33, 4.12, 16.54], [4.12, 1.33, 16.54], [2.73, 0.0, 18.18], [0.0, 2.73, 18.18], [1.4, 1.4, 19.82], [4.05, 4.05, 19.82], [2.73, 2.73, 21.22], [0.0, 0.0, 21.22], [4.05, 1.4, 22.61], [1.4, 4.05, 22.61], [0.0, 2.73, 24.25], [2.73, 0.0, 24.25], [4.14, 4.12, 25.9], [1.29, 1.3, 25.87], [0.01, 5.45, 27.35], [2.7, 2.7, 27.25], [1.52, 4.23, 28.68], [3.95, 1.21, 28.67], [5.06, 3.09, 29.68], [1.86, 3.34, 48.79], [4.58, 2.16, 48.79], [3.37, 3.2, 47.8], [0.65, 2.29, 47.8], [2.53, 2.0, 46.81], [5.25, 3.5, 46.81], [0.43, 0.7, 46.58], [3.16, 4.79, 46.58], [2.1, 0.61, 45.55], [4.82, 4.88, 45.55], [1.11, 4.78, 44.59], [3.84, 0.72, 44.6], [4.49, 3.46, 44.21], [1.76, 2.03, 44.21], [0.75, 3.42, 43.26], [3.48, 2.07, 43.26], [5.2, 2.07, 42.29], [2.48, 3.44, 42.3], [3.17, 0.7, 41.92], [0.44, 4.78, 41.91], [4.89, 0.7, 40.95], [2.17, 4.8, 40.95], [3.89, 4.8, 39.98], [1.17, 0.71, 39.99], [1.86, 3.42, 39.61], [4.58, 2.05, 39.6], [3.58, 3.42, 38.64], [0.86, 2.07, 38.64], [2.58, 2.07, 37.67], [5.31, 3.44, 37.68], [0.55, 0.7, 37.3], [3.27, 4.78, 37.29], [2.27, 0.7, 36.33], [5.0, 4.8, 36.33], [1.27, 4.74, 35.38], [3.99, 0.74, 35.36], [4.63, 3.45, 34.98], [1.9, 2.03, 34.97], [0.94, 3.35, 34.05], [3.66, 2.15, 34.03], [5.31, 2.1, 32.99], [2.59, 3.41, 33.01], [3.24, 0.76, 32.74], [0.57, 4.77, 32.8], [5.13, 0.5, 31.81], [2.39, 4.99, 31.76], [3.99, 4.72, 30.9], [1.2, 0.68, 30.84]], "relaxed_positions_A": [[2.72, 0.0, 7.21], [1.13, 1.62, 7.62], [4.31, 3.84, 7.62], [2.72, 2.73, 9.01], [5.45, 0.0, 9.07], [4.03, 1.4, 10.46], [1.42, 4.07, 10.46], [0.0, 2.73, 12.1], [2.73, 0.0, 12.1], [4.12, 4.12, 13.74], [1.33, 1.33, 13.74], [0.0, 0.0, 15.14], [2.73, 2.73, 15.14], [1.33, 4.12, 16.54], [4.12, 1.33, 16.54], [2.73, 0.0, 18.18], [0.0, 2.73, 18.18], [1.4, 1.4, 19.82], [4.05, 4.05, 19.82], [2.73, 2.73, 21.22], [0.0, 0.0, 21.22], [4.05, 1.4, 22.61], [1.4, 4.05, 22.61], [0.0, 2.73, 24.25], [2.73, 0.0, 24.25], [4.16, 4.13, 25.91], [1.3, 1.32, 25.89], [0.03, 5.46, 27.38], [2.72, 2.71, 27.26], [1.56, 4.24, 28.73], [3.94, 1.19, 28.69], [5.12, 3.04, 29.65], [1.82, 3.34, 48.75], [4.55, 2.16, 48.75], [3.34, 3.2, 47.76], [0.61, 2.29, 47.76], [2.49, 2.0, 46.78], [5.21, 3.5, 46.78], [0.4, 0.71, 46.54], [3.12, 4.79, 46.54], [2.06, 0.62, 45.52], [4.78, 4.88, 45.52], [1.08, 4.78, 44.56], [3.8, 0.72, 44.56], [4.45, 3.46, 44.18], [1.72, 2.03, 44.17], [0.71, 3.42, 43.22], [3.44, 2.07, 43.23], [5.16, 2.07, 42.25], [2.44, 3.44, 42.27], [3.13, 0.7, 41.89], [0.4, 4.78, 41.87], [4.85, 0.7, 40.91], [2.13, 4.8, 40.92], [3.85, 4.8, 39.94], [1.13, 0.71, 39.96], [1.82, 3.42, 39.58], [4.54, 2.06, 39.56], [3.54, 3.42, 38.6], [0.82, 2.07, 38.61], [2.54, 2.07, 37.63], [5.27, 3.44, 37.65], [0.51, 0.7, 37.27], [3.23, 4.78, 37.25], [2.23, 0.7, 36.29], [4.96, 4.8, 36.3], [1.24, 4.75, 35.35], [3.96, 0.73, 35.33], [4.61, 3.44, 34.96], [1.88, 2.04, 34.95], [0.92, 3.36, 34.01], [3.64, 2.14, 33.99], [5.29, 2.11, 32.96], [2.57, 3.4, 32.96], [3.23, 0.75, 32.7], [0.56, 4.79, 32.77], [5.12, 0.51, 31.77], [2.39, 4.98, 31.71], [4.01, 4.7, 30.89], [1.2, 0.71, 30.83]], "largest_force_eV_per_A": 0.017}, "notes_on_the_results": {"known_limit": "An outer plane is only partly filled on Ag₂ZnSnS₄(001) (which keeps Ag of a plane of Ag₂). Such a face's bare levels may be far from a real surface's, and so may the line-up where the crystals hardly bond. The comparison with measurements didn't count these among its partly filled polar planes. Our DFT code often warns that a k-mesh, which is shifted off Γ, lacks the crystal's symmetry. For 107 bulk crystals with that warning, the HSE06 gaps were within 0.1 eV of VASP's. Its effect on the slabs is untested. ", "warnings": ["In r²SCAN's narrower gaps the two crystals' bands overlap, so charge that passes between them may make the offsets too small."]}, "run_times": ["structure search with the learned potential PET-MAD and D3 (80 atoms): 156 s on 16 vCPUs (Intel Xeon).", "r²SCAN+rVV10 potentials and edges of a bulk crystal in our DFT code, 2 runs (6 to 8 atoms): 5 to 7 s each on 16 vCPUs (AMD EPYC, Intel Xeon).", "HSE06 band edges of a bulk crystal in our DFT code, 2 runs (6 to 8 atoms): 8 to 12 s each on 16 vCPUs (AMD EPYC).", "r²SCAN+rVV10 relaxation of a slab in our DFT code, 3 runs (32 to 80 atoms): 27 to 236 s each on 16 vCPUs (AMD EPYC, Intel Xeon).", "r²SCAN+rVV10 single point of a slab in our DFT code, 3 runs (32 to 80 atoms): 14 to 117 s each on 16 vCPUs (AMD EPYC, Intel Xeon)."]}